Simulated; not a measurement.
{"film": "amorphous Ga–Zn oxide (Ga:Zn = 2:1)", "defect": "one H in an oxygen vacancy", "series": "Single H atoms in oxygen vacancies in amorphous Ga–Zn oxide (Ga:Zn = 2:1), from site to site", "method": "Plane-wave PAW DFT in our DFT code, at the one k-point (¼, ¼, ¼) and at the film's own fixed lattice. r²SCAN found the structures, with the middle of a smooth cutoff at 330 eV in the searches and then at 540 eV. HSE06, DD-PBE0 and HISS are single points at those structures, at 510 eV. DD-PBE0 has 1/ε∞ = 0.313 of exact exchange, by the film's calculated ε∞, and HISS is a double range-separated hybrid. An even number of electrons was relaxed without spin, and then tested for a lower magnetic state in r²SCAN, but in the hybrids only at saddles with a narrow gap. \"HSE06, relaxed\" is no single point, but has each structure converged again in HSE06. At each charge DFT relaxed starting structures about the site, and for a full shell that stayed there a learned potential proposed more. The lowest form at the site was taken, which needn't be the lowest in the cell. Where hops were searched, it then settled, step by step, into any lower minimum that it reaches with its electrons kept, either over less than 0.2 eV or, if that minimum is no hop away, by a way no higher than its lowest hop. Values are for the settled form unless they say otherwise. Only forms with the H on metal were searched, and a hydroxyl beside trapped electrons may lie lower. Further electrons count as the defect's if a metal within 4.2 Å of the H has a good share of them, so their trap may be a new bond beside it. Some starts at −1 moved metals or an O by 1 to 3 Å to make room for one, and how fast such a form arises is unknown. The learned potential followed up only the first round of those starts, and only where that gave a new or lower form. A hop moves an O or H by over 1.5 Å to another site, or changes what an H is bonded to. It keeps any trapped electrons at every minimum and saddle on its way, and in r²SCAN has a barrier back of at least 0.15 eV. Its barrier is r²SCAN's highest saddle over the start, with no zero-point energy or correction for images. Where it has several, those within 0.1 eV of that one were tested too, and some lower ones, as where its prefactor is large. Its rate adds the waiting time over any of them that lengthens the wait by a quarter or more in some method. An untested one may still be the slowest. A rate is along that one way, and counts no time in any minimum but the start. A hop's end may fall further. A single hop may be undone, so these aren't the activation energies of diffusion. Climbing-image nudged elastic bands (NEBs) ran towards the likeliest neighbouring minima. A saddle was sought at each hump, and any that converged was relaxed down both sides, until saddles, or NEBs with no hump, joined the two ends, or a few rounds had run. The lowest hops found are given, with each sort of end in turn. Rates are from harmonic transition-state theory with quantum modes and no thermal expansion, times Skodje and Truhlar's tunnelling factor for a parabolic barrier. A prefactor is one saddle's rate divided by exp(−barrier/kT), so it includes the zero-point energy, which the barrier leaves out. Every method's rate has r²SCAN's prefactor, in which any other mode within 15 cm⁻¹ of zero counts as 15. The modes are the whole cell's, at the lower cutoff. Structures and charges are r²SCAN's. In, Ga and Zn count as bonded to O within 2.65, 2.35 and 2.5 Å, and to H within 2.45, 2.2 and 2.25. A bond to O is broken or made if it passes that by 0.15 Å on both sides. Coordinates are in Å from the O, the vacant site, the H or the middle of two H.", "film's_making": "The film is modelled by 8 cubic, periodic and stoichiometric cells of 168 atoms, with no surface and no hydrogen of their own. A learned potential cooled each from a melt, at 10 K/ps from 1,900 to 700 K, at no pressure. r²SCAN relaxed the cells to zero pressure, though a cube keeps a shear stress of about 1 GPa, and aged them: it put a vacancy (neutral, and +2) or a proton at each O, or a hydride beside each metal atom, relaxed, undid that and relaxed again, and kept any form that was over 0.04 eV lower with no O–O or metal–metal bond. A wider search can still find lower ones. A sputtered or ALD film isn't made so, and its structure may differ.", "known_errors": "At 34 sites r²SCAN's search was repeated with twice the effort and another seed. Of their 50 lowest barriers, 37 stayed within 0.05 eV. The rest moved by a median of 24%, and three several-fold, mostly as the defect began in another form. At the full cutoff and with opposite finite differences, 12 hops' r²SCAN prefactors moved by 0.08 of a decade (root mean square; 20%), but the harmonic approximation itself wasn't tested. Converged again in cells eight times as large, in r²SCAN at the lower cutoff, 61 barriers moved by 0.10 eV (root mean square; 12% of their mean), and most where the defect rearranges the film widely. Nine more had saddles whose filled level lay over r²SCAN's conduction edge or within 0.3 eV of it, and at least four of those ionised. Even with their electrons kept at the defect, the nine fell by 25% on average (17% in HSE06 at those structures), and two by over 75%. At the same structures, 31 r²SCAN barriers differed in VASP by 0.05 eV (root mean square; 6%). Against the RPA at the same structures, 36 barriers of defects with H were on average 12% lower in r²SCAN, and 7 to 8% in HSE06 and DD-PBE0, while HISS's scattered by 12%. For 24 of bare vacancies, the root mean square difference was 5% in HSE06 and DD-PBE0, 10% in r²SCAN and 14% in HISS.", "lab_check": "We found no measured barrier or rate that is known to be this defect's, so these values are unchecked. Models of films' anneals and transistors' drift that were built on like calculations have missed their tests against measurements.", "cell": {"atoms": "Ga48 Zn24 O96", "side_Å": 12.77, "film's_density_g/cm³": 5.08}, "site": "cell 2, site 149 (Ga3), an O that was chosen at random, apart from its cell's others", "charges": [{"charge": "+1", "start": {"vacant_O_site_in_the_perfect_film": {"its_metals_(and_how_many_O_each_has)": "Ga at 1.89 Å (4 O), Ga at 1.93 Å (4 O), Ga at 1.96 Å (5 O)", "Bader_charge_e": -1.35, "electron's_potential_energy_over_the_mean_at_O_eV": -0.12}, "hydrogen_is": "H on metal", "hydrogen": [{"nearest_O_Å": 2.603, "its_metals": "Ga at 1.61 Å (4 O)", "Bader_charge_e": -0.46}]}, "search": "61 relaxations at neighbouring places, 32 NEBs and 40 saddles", "ionising": "It can give electrons to the conduction band, as it becomes a hydroxyl. In r²SCAN the lowest such way found has its top 1.82 eV over the start. That is only an upper bound, and has no rate, since the band lies well over its true edge at this k-point.", "hops": [{"hop": "H moves among the metals", "saddles_on_the_way": 1, "at_the_highest": "a rearrangement on the way", "H_moves_Å": [2.19], "film's_change": {"furthest_move": "Ga by 1.21 Å", "move_over_0.5_Å": "2 Ga, 4 Zn and 3 O", "bonds_broken": "1 Ga–O and 3 Zn–O", "bonds_made": "3 Zn–O"}, "saddle": {"its_unstable_mode_moves_most": "Ga", "hydrogen": [{"nearest_O_Å": 2.606, "its_metals": "Ga at 1.78 Å (4 O), Ga at 2.01 Å (3 O)", "Bader_charge_e": -0.5}], "atoms_within_3.5_Å_of_the_moving_H_xyz": "H 0.00 0.00 0.00; Ga -0.97 -1.07 1.04; Ga 1.51 -0.38 -1.28; O 2.08 -1.56 -0.03; Ga 1.97 -0.76 1.65; O 0.36 -1.19 2.43; O -2.68 -0.76 0.34; O -0.72 -2.71 0.25; O 0.56 -1.50 -2.34; O -0.01 2.97 -0.54; Ga -0.96 2.75 1.03; Zn 0.80 -2.89 -0.78; O 2.30 1.13 -1.80; O 2.45 0.97 1.72; O -2.56 1.86 0.85", "imaginary_wavenumber_cm⁻¹": 131}, "end": {"hydrogen_is": "H on metal", "hydrogen": [{"nearest_O_Å": 2.716, "its_metals": "Ga at 1.62 Å (3 O), Zn at 1.92 Å (3 O)", "Bader_charge_e": -0.43}]}, "end_over_the_start_eV": {"r²SCAN": 0.44, "HSE06": 0.43, "DD-PBE0": 0.47, "HISS": 0.52}, "barrier_eV": {"r²SCAN": 0.64, "HSE06": 0.66, "DD-PBE0": 0.67, "HISS": 0.7, "HSE06, relaxed": 0.66}, "barrier's_range_across_methods": {"eV": 0.06, "percent_of_their_mean": 9}, "zero-point_change_eV": -0.03, "rates": {"100 °C": {"prefactor_THz": 4.6, "log10_of_the_rate_per_second": {"r²SCAN": 4.1, "HSE06": 3.8, "DD-PBE0": 3.7, "HISS": 3.2, "HSE06, relaxed": 3.8}, "range_in_decades": 0.8, "H's_rate_over_D's": 1.2}, "250 °C": {"prefactor_THz": 3.7, "log10_of_the_rate_per_second": {"r²SCAN": 6.4, "HSE06": 6.3, "DD-PBE0": 6.2, "HISS": 5.9, "HSE06, relaxed": 6.2}, "range_in_decades": 0.6, "H's_rate_over_D's": 1.2}, "400 °C": {"prefactor_THz": 3.4, "log10_of_the_rate_per_second": {"r²SCAN": 7.8, "HSE06": 7.6, "DD-PBE0": 7.5, "HISS": 7.3, "HSE06, relaxed": 7.6}, "range_in_decades": 0.4, "H's_rate_over_D's": 1.1}}, "notes": ["At the end, relaxing in HSE06 led to another structure, with a move of 1.1 Å, so that has no value."]}, {"hop": "H moves among the metals", "saddles_on_the_way": 4, "H_moves_Å": [3.76], "film's_change": {"furthest_move": "Zn by 1.88 Å", "move_over_0.5_Å": "1 Zn, 4 O and 1 Ga", "bonds_broken": "4 Zn–O", "bonds_made": "1 Ga–O and 3 Zn–O"}, "saddle": {"its_unstable_mode_moves_most": "O", "hydrogen": [{"nearest_O_Å": 2.294, "its_metals": "Ga at 1.68 Å (4 O), Ga at 2.08 Å (5 O)", "Bader_charge_e": -0.5}], "moving_O's_metals": "Ga at 1.80 Å (4 O), Ga at 1.91 Å (4 O), Zn at 2.10 Å (4 O), Ga at 2.34 Å (5 O)", "atoms_within_3.5_Å_of_the_moving_O_xyz": "O 0.00 0.00 0.00; Ga 0.67 0.66 -1.54; Ga 0.87 0.70 1.55; Zn -0.89 -1.48 -1.20; Ga -2.01 -0.06 1.20; H 2.10 1.09 0.47; O -0.97 0.20 -2.39; O -0.72 0.18 2.51; O -2.10 -1.56 0.18; O 1.82 -0.65 2.47; O -3.05 0.99 0.09; O 1.75 -0.46 -2.67; O 1.34 2.30 -1.84", "imaginary_wavenumber_cm⁻¹": 57}, "end": {"hydrogen_is": "H on metal", "hydrogen": [{"nearest_O_Å": 2.562, "its_metals": "Ga at 1.55 Å (4 O)", "Bader_charge_e": -0.38}]}, "end_over_the_start_eV": {"r²SCAN": -0.08, "HSE06": -0.03, "DD-PBE0": 0.03, "HISS": 0.14, "HSE06, relaxed": -0.03}, "barrier_eV": {"r²SCAN": 1.68, "HSE06": 1.69, "DD-PBE0": 1.8, "HISS": 2.01, "HSE06, relaxed": 1.69}, "barrier's_range_across_methods": {"eV": 0.34, "percent_of_their_mean": 19}, "zero-point_change_eV": -0.07, "rates": {"100 °C": {"prefactor_THz": 95.0, "log10_of_the_rate_per_second": {"r²SCAN": -8.7, "HSE06": -8.9, "DD-PBE0": -10.3, "HISS": -13.2, "HSE06, relaxed": -8.9}, "range_in_decades": 4.5, "H's_rate_over_D's": 1.0}, "250 °C": {"prefactor_THz": 67.0, "log10_of_the_rate_per_second": {"r²SCAN": -2.3, "HSE06": -2.5, "DD-PBE0": -3.5, "HISS": -5.6, "HSE06, relaxed": -2.5}, "range_in_decades": 3.2, "H's_rate_over_D's": 1.0}, "400 °C": {"prefactor_THz": 58.0, "log10_of_the_rate_per_second": {"r²SCAN": 1.2, "HSE06": 1.1, "DD-PBE0": 0.3, "HISS": -1.3, "HSE06, relaxed": 1.1}, "range_in_decades": 2.5, "H's_rate_over_D's": 1.0}}}, {"hop": "from H on metal to a hydroxyl", "saddles_on_the_way": 4, "H_moves_Å": [3.33], "film's_change": {"furthest_move": "Ga by 1.56 Å", "move_over_0.5_Å": "2 Ga, 5 Zn and 6 O", "bonds_broken": "5 Ga–O and 4 Zn–O", "bonds_made": "2 Ga–O and 5 Zn–O"}, "saddle": {"its_unstable_mode_moves_most": "H", "hydrogen": [{"nearest_O_Å": 1.539, "its_metals": "Ga at 1.66 Å (3 O)", "Bader_charge_e": -0.04}], "atoms_within_3.5_Å_of_the_moving_H_xyz": "H 0.00 0.00 0.00; O -1.47 0.35 -0.30; Ga 1.59 0.42 0.19; Ga -1.95 -1.22 0.45; O -0.99 -2.22 -0.80; O 1.83 1.35 -1.44; Zn -2.13 1.69 0.84; Ga 0.23 -2.85 0.40; O 1.94 1.55 1.59; O -0.98 -2.32 1.79; Zn -0.47 -1.96 -2.60; O -0.83 2.84 1.49; O -2.37 0.31 2.35; O 3.42 -0.45 0.29; O 1.66 -2.61 1.57", "imaginary_wavenumber_cm⁻¹": 865}, "end": {"hydrogen_is": "a hydroxyl", "hydrogen": [{"nearest_O_Å": 0.962, "next_O_Å": 2.55, "between_those_O_Å": 2.69, "nearest_O's_metals": "Ga at 1.89 Å (5 O), Zn at 1.94 Å (4 O)", "Bader_charge_e": 0.59}], "trapped_electrons": {"of_the_highest_filled_level": "Ga with 3 O has 24% (and gains 0.79 e), Ga with 4 O has 14% (and gains 0.42 e)", "closest_of_those_metals": "Ga–Ga at 2.61 Å, against 3.21 in the perfect film"}}, "end_over_the_start_eV": {"r²SCAN": 0.23, "HSE06": 0.13, "DD-PBE0": 0.19, "HISS": 0.26, "HSE06, relaxed": 0.13}, "barrier_eV": {"r²SCAN": 1.88, "HSE06": 1.9, "DD-PBE0": 1.98, "HISS": 2.03, "HSE06, relaxed": 1.9}, "barrier's_range_across_methods": {"eV": 0.16, "percent_of_their_mean": 8}, "zero-point_change_eV": -0.05, "rates": {"100 °C": {"prefactor_THz": 75.0, "log10_of_the_rate_per_second": {"r²SCAN": -11.5, "HSE06": -11.8, "DD-PBE0": -12.8, "HISS": -13.6, "HSE06, relaxed": -11.7}, "range_in_decades": 2.1, "H's_rate_over_D's": 2.2}, "250 °C": {"prefactor_THz": 47.0, "log10_of_the_rate_per_second": {"r²SCAN": -4.4, "HSE06": -4.6, "DD-PBE0": -5.4, "HISS": -5.9, "HSE06, relaxed": -4.6}, "range_in_decades": 1.5, "H's_rate_over_D's": 1.7}, "400 °C": {"prefactor_THz": 38.0, "log10_of_the_rate_per_second": {"r²SCAN": -0.5, "HSE06": -0.6, "DD-PBE0": -1.2, "HISS": -1.7, "HSE06, relaxed": -0.6}, "range_in_decades": 1.2, "H's_rate_over_D's": 1.6}}}]}], "note_on_the_runs": "A run of rough relaxations has up to four, with the time of all and the steps of the longest.", "run_times": ["rough r²SCAN relaxations of a search, in our DFT code, 22 runs (168 atoms): 480 to 1,225 s each on 4 vCPUs (AMD EPYC, Intel Xeon).", "rough r²SCAN bands, with their saddles and descents, in our DFT code, 29 runs (168 atoms): 361 to 11,750 s each on 4 vCPUs (AMD EPYC, Intel Xeon).", "rough r²SCAN bands, with their saddles and descents, in our DFT code, 3 runs (168 atoms): 61 to 538 s each on 8 vCPUs (AMD EPYC, Intel Xeon).", "r²SCAN saddle search and single point, in our DFT code, 4 runs (168 atoms): 300 to 454 s each on 8 vCPUs (AMD EPYC, Intel Xeon).", "single points in HSE06, DD-PBE0, HISS, with the search for lower states, in our DFT code, 6 runs (168 atoms): 37 to 43 s each on one H100.", "HSE06 saddle search and single point, in our DFT code, 3 runs (168 atoms): 27 to 33 s each on one H100.", "r²SCAN relaxation and single point, in our DFT code, 3 runs (168 atoms): 317 to 425 s each on 8 vCPUs (AMD EPYC, Intel Xeon).", "HSE06 relaxation and single point, in our DFT code, 3 runs (168 atoms): 22 to 23 s each on one H100.", "the whole cell's rough r²SCAN force constants, by finite differences, in our DFT code, 4 runs (168 atoms): 158 to 190 s each on one H100."]}